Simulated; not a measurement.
{"formula": "Y2MgPtO6", "space_group": "P2_1/c", "property": "effective masses", "method": {"name": "r²SCAN without spin–orbit coupling or phonons, as the bare bands' conductivity masses, averaged over each edge's carriers at 300 K", "program": "The DFT code and BoltzTraP2 26.3.1", "known_error": "We have no test on the edges of a gap that may lie between d levels, whose masses depend strongly on the functional."}, "notes": ["A carrier's mass is the harmonic mean over directions.", "The distance to the next band is the least at one k-point, among the states within 0.1 eV of the edge.", "Spin–orbit coupling on its heavy atoms can change the masses markedly.", "Coordinates of k are in the reciprocal axes of the conventional cell.", "The remaining notes are on the crystal's structure and ground state.", "In our tests on compounds of Rh, Ir, Pd, Pt or Au with oxygen or a halogen, the gap in r²SCAN was typically 30 to 50% narrower than HSE06's, which may itself be too wide."], "values": {"electron_mass_mₑ": 2.8, "electron_masses_by_direction_mₑ": {"along b": 1.6, "at 10° from the normal to the ab plane": 4.3, "at 10° from a": 4.5}, "electron_density_of_states_mass_mₑ": 4.8, "effective_density_of_conduction_states_at_300_K_per_cm3": 2.6e+20, "conduction_bottom_at": "zone-boundary point k = (0.5, 0.5, −0.5)", "distance_to_the_next_conduction_band_eV": 0.0, "hole_mass_mₑ": 2.2, "hole_masses_by_direction_mₑ": {"along b": 1.9, "at 9° from a": 2.1, "at 9° from the normal to the ab plane": 2.6}, "hole_density_of_states_mass_mₑ": 4.0, "effective_density_of_valence_states_at_300_K_per_cm3": 2e+20, "valence_top_at": "zone-boundary point k = (0.5, 0.5, −0.5)", "distance_to_the_next_valence_band_eV": 0.0}, "structure": {"cell": {"a": 5.308, "b": 5.665, "c": 9.271, "beta": 124.46}, "sites": [["Y", "4e", 0.271, 0.0727, 0.7496], ["Mg", "2a", 0, 0, 0], ["Pt", "2d", 0.5, 0, 0.5], ["O", "4e", 0.1326, 0.0463, 0.2525], ["O", "4e", 0.2491, 0.6936, 0.0591], ["O", "4e", 0.3749, 0.1969, 0.06]], "relaxed_in": "r²SCAN", "starting_structure": "a guess, made by putting other elements into another crystal's structure, and relaxing or resizing it with learned potentials"}, "ground_state": {"method": "r²SCAN", "program": "dft", "energy_above_hull_meV_per_atom": 20, "magnetic_order": "none"}, "notes_on_the_results": {"notes": ["Two bands meet at the conduction bottom.", "Two bands meet at the valence top."]}, "run_times": {"this_property": ["r²SCAN single point with band energies, 5 runs (20 atoms, 48 k-points): from 10 s (bands at 74 k-points) to 26 s (bands at 320 k-points) on 16 vCPUs (AMD EPYC), summing to 90 s.", "BoltzTraP2, band interpolation and Boltzmann transport (20 atoms, 8 bands, 518 irreducible k-points): 10 s on 4 vCPUs (AMD EPYC).", "Together these used 25 vCPU-minutes."]}}